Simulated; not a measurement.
{"film": "amorphous In–Ga–Zn oxide (In:Ga:Zn = 4:2:3)", "defect": "an added N₂ molecule", "series": "N₂ molecules in amorphous In–Ga–Zn oxide (In:Ga:Zn = 4:2:3), from site to site", "method": "Plane-wave PAW DFT in our DFT code, at the one k-point (¼, ¼, ¼) and at the film's own fixed lattice. r²SCAN found the structures, with the middle of a smooth cutoff at 330 eV in the searches and then at 540 eV. HSE06, DD-PBE0 and HISS are single points at those structures, at 510 eV. DD-PBE0 has 1/ε∞ = 0.267 of exact exchange, by the film's calculated ε∞, and HISS is a double range-separated hybrid. An even number of electrons was relaxed without spin, and then tested for a lower magnetic state in r²SCAN, but not in the hybrids. \"HSE06, relaxed\" is no single point, but has each structure converged again in HSE06. At each charge DFT relaxed starting structures about the site. Where a first round of those gave a form of the wanted sort, with an even number of electrons, a learned potential proposed more. The lowest form of that sort was taken, which needn't be the lowest in the cell. Where hops were searched, it then settled, step by step, into any lower minimum that it reaches with its charge kept, either over less than 0.2 eV or, if that minimum is no hop away, by a way no higher than its lowest hop. The film wasn't annealed about it. Only whole, neutral N₂ was searched. The first starts lay within about 3.5 Å of the chosen O, and were followed wherever they relaxed to. No dispersion correction was added, which would lower a molecule's energy in the film. Its turning and rattling are treated as harmonic vibrations, which is crude in a wide void. A hop moves the defect by over 1.5 Å, or changes which anions are bonded to each other. It keeps its charge all the way, and in r²SCAN has a barrier back of at least 0.15 eV. Ways on which the charge leaves for a band weren't aimed at, and don't count. A hop may only cross the void that it's in, and leaving that can take several times as much, so the lowest doesn't show how mobile it is. It starts beside its cell's widest void, so the barriers to leaving that are probably higher than those between narrower places. A hop's barrier is r²SCAN's highest saddle over the start, with no zero-point energy or correction for images. Where it has several, those within 0.1 eV of that one were tested too, and some lower ones, as where its prefactor is large. Its rate adds the waiting time over any of them that lengthens the wait by a quarter or more in some method. An untested one may still be the slowest. A rate is along that one way, and counts no time in any minimum but the start. A hop's end may fall further. A single hop may be undone, so these aren't the activation energies of diffusion. Climbing-image nudged elastic bands (NEBs) ran towards the likeliest neighbouring minima. A saddle was sought at each hump, and any that converged was relaxed down both sides, until saddles, or NEBs with no hump, joined the two ends, or a few rounds had run. The lowest hops found are given, with each sort of end in turn. Rates are from harmonic transition-state theory with quantum modes and no thermal expansion, times Skodje and Truhlar's tunnelling factor for a parabolic barrier. A prefactor is one saddle's rate divided by exp(−barrier/kT), so it includes the zero-point energy, which the barrier leaves out. Every method's rate has r²SCAN's prefactor, in which any other mode within 15 cm⁻¹ of zero counts as 15. The modes are the whole cell's, at the lower cutoff. Structures and charges are r²SCAN's. A way that was still unjoined after a few rounds of NEBs was dropped, unless those put it under every joined hop, in which case more were run. In, Ga and Zn count as bonded to O, F or N within 2.65, 2.35 and 2.5 Å, and to Cl within 0.35 more. Two anions are bonded within 2.1 Å, or 2.3 with Cl. A metal's count of O leaves out an added O₂. Its bond to O is broken or made if it passes that length by 0.15 Å on both sides.", "film's_making": "The film is modelled by 6 cubic, periodic and stoichiometric cells of 168 atoms, with no surface and no hydrogen of their own. A learned potential cooled each from a melt, at 10 K/ps from 1,900 to 700 K, at no pressure. 2 more of this film's cells were dropped for beginning to crystallise. r²SCAN relaxed the cells to zero pressure, though a cube keeps a shear stress of about 1 GPa, and aged them: it put a vacancy (neutral, and +2) or a proton at each O, or a hydride beside each metal atom, relaxed, undid that and relaxed again, and kept any form that was over 0.04 eV lower with no O–O or metal–metal bond. A wider search can still find lower ones. A sputtered or ALD film isn't made so, and its structure may differ.", "known_errors": "At 14 sites of seven such defects in two compositions, r²SCAN's search was repeated with about twice the starts and paths. Two, of F and Cl in an O's place, found lower starts and hadn't ended. Of the others' 14 lowest barriers, eight stayed within 0.05 eV, and six fell, by 3 to 23%, so a lower hop is often missed. Converged again in cells four times as large, in r²SCAN at the lower cutoff, 13 barriers moved by 0.06 eV (root mean square; 4% of their mean), and one of them by about 20%. Another, which moves 26 atoms, didn't converge there. At the same structures, 94 r²SCAN barriers, none of them O₂'s, differed in VASP by 0.05 eV (root mean square; 4% of their mean), and the oxide ion's by 9%. Against the RPA at the same structures, 131 barriers of F, Cl, N₂ and the oxide ion differed by 8% in r²SCAN, 4% in HSE06, 5% in DD-PBE0 and 14% in HISS (root mean squares, over their mean of 1.3 eV). These defects' prefactors weren't tested, and nor was the harmonic approximation.", "lab_check": "We know of no measured barrier or rate that is surely this defect's, so these values are unchecked.", "cell": {"atoms": "In32 Ga16 Zn24 O96", "side_Å": 13.03, "film's_density_g/cm³": 6.04}, "site": "cell 6, site 145, an O that was chosen beside its cell's widest void", "charges": [{"charge": "0", "start": {"it_is": "an N₂ molecule", "bonds": ["N–N at 1.095 Å"], "its_anions": [{"atom": "N", "its_metals_(and_how_many_O_each_has)": "In at 2.48 Å (5 O)", "Bader_charge_e": -0.09}, {"atom": "N", "its_metals_(and_how_many_O_each_has)": "none", "Bader_charge_e": -0.02}]}, "search": "12 relaxations at neighbouring places, 19 NEBs and 9 saddles, some of which may be the same", "hops": [{"hop": "N₂ moves to another place", "its_move_Å": 5.24, "saddles_on_the_way": 1, "film's_change": {"furthest_move": "N by 5.76 Å", "move_over_0.5_Å": "2 N, 4 O and 2 Zn", "bonds_broken": "2 Ga–O and 2 Zn–O", "bonds_made": "1 In–O and 1 Zn–O"}, "saddle": {"its_unstable_mode_moves_most": "N", "bonds": ["N–N at 1.104 Å"], "its_anions": [{"atom": "N", "its_metals_(and_how_many_O_each_has)": "Zn at 2.24 Å (3 O)", "Bader_charge_e": -0.15}, {"atom": "N", "its_metals_(and_how_many_O_each_has)": "none", "Bader_charge_e": 0.0}], "atoms_within_3.5_Å_of_the_moving_N_xyz": "N 0.00 0.00 0.00; N -1.08 -0.21 0.12; Zn 0.78 0.98 -1.86; O 0.64 -2.48 0.21; O -0.22 -0.46 -2.55; O -1.49 1.46 1.57; Ga -0.26 -2.01 1.75; Zn -0.52 2.60 0.48; O -0.74 2.15 -1.57; In -0.11 -2.47 -1.77; O 0.09 -0.74 3.03; O 1.48 2.99 0.46; In -2.17 0.91 -2.59; O -2.09 -2.05 1.92", "imaginary_wavenumber_cm⁻¹": 85}, "end": {"it_is": "an N₂ molecule", "bonds": ["N–N at 1.097 Å"], "its_anions": [{"atom": "N", "its_metals_(and_how_many_O_each_has)": "none", "Bader_charge_e": -0.07}, {"atom": "N", "its_metals_(and_how_many_O_each_has)": "Zn at 2.39 Å (3 O)", "Bader_charge_e": -0.05}]}, "end_over_the_start_eV": {"r²SCAN": 0.36, "HSE06": 0.41, "DD-PBE0": 0.41, "HISS": 0.42}, "barrier_eV": {"r²SCAN": 2.23, "HSE06": 2.36, "DD-PBE0": 2.37, "HISS": 2.49, "HSE06, relaxed": 2.36}, "barrier's_range_across_methods": {"eV": 0.26, "percent_of_their_mean": 11}, "zero-point_change_eV": -0.01, "rates": {"100 °C": {"prefactor_THz": 1.0, "log10_of_the_rate_per_second": {"r²SCAN": -18.1, "HSE06": -19.9, "DD-PBE0": -19.9, "HISS": -21.6, "HSE06, relaxed": -19.9}, "range_in_decades": 3.5}, "250 °C": {"prefactor_THz": 1.0, "log10_of_the_rate_per_second": {"r²SCAN": -9.4, "HSE06": -10.7, "DD-PBE0": -10.8, "HISS": -11.9, "HSE06, relaxed": -10.7}, "range_in_decades": 2.5}, "400 °C": {"prefactor_THz": 1.0, "log10_of_the_rate_per_second": {"r²SCAN": -4.7, "HSE06": -5.7, "DD-PBE0": -5.7, "HISS": -6.6, "HSE06, relaxed": -5.7}, "range_in_decades": 1.9}}, "notes": ["At the end, relaxing in HSE06 led to another structure, with a move of 0.9 Å, so that has no value."]}], "barriers_of_the_other_hops_that_were_found,_in_r²SCAN_at_the_lower_cutoff_eV": [2.94, 3.14, 3.27]}], "note_on_the_runs": "A run of rough relaxations has up to four, with the time of all and the steps of the longest.", "run_times": ["rough r²SCAN relaxations of a search, in our DFT code, 3 runs (170 atoms): 860 to 1,649 s each on 4 vCPUs (AMD EPYC, Intel Xeon).", "rough r²SCAN bands, with their saddles and descents, in our DFT code, 19 runs (170 atoms): 277 to 5,464 s each on 4 vCPUs (AMD EPYC, AMD EPYC 9755, Intel Xeon).", "r²SCAN saddle search and single point, in our DFT code (170 atoms): 337 s on 8 vCPUs (AMD EPYC 9755).", "single points in HSE06, DD-PBE0, HISS, with the search for lower states, in our DFT code, 2 runs (170 atoms): 40 to 41 s each on one H100.", "HSE06 saddle search and single point, in our DFT code (170 atoms): 34 s on one H100.", "r²SCAN relaxation and single point, in our DFT code (170 atoms): 852 s on 8 vCPUs (Intel Xeon).", "HSE06 relaxation and single point, in our DFT code (170 atoms): 29 s on one H100.", "the whole cell's rough r²SCAN force constants, by finite differences, in our DFT code, 2 runs (170 atoms): 196 to 206 s each on one H100."]}